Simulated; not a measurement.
{"film": "amorphous InGaZnO₄", "defect": "one added O", "series": "Added O atoms in amorphous InGaZnO₄, from site to site", "method": "Plane-wave PAW DFT in our DFT code, at the one k-point (¼, ¼, ¼) and at the film's own fixed lattice. r²SCAN found the structures, with the middle of a smooth cutoff at 330 eV in the searches and then at 540 eV. HSE06, DD-PBE0 and HISS are single points at those structures, at 510 eV. DD-PBE0 has 1/ε∞ = 0.276 of exact exchange, by the film's calculated ε∞, and HISS is a double range-separated hybrid. An even number of electrons was relaxed without spin, and then tested for a lower magnetic state in r²SCAN, but in the hybrids only at a peroxide's saddles with a narrow gap. \"HSE06, relaxed\" is no single point, but has each structure converged again in HSE06. At each charge DFT relaxed starting structures about the site. Where a first round of those gave a form of the wanted sort, with an even number of electrons, a learned potential proposed more. The lowest form of that sort was taken, which needn't be the lowest in the cell. Where hops were searched, it then settled, step by step, into any lower minimum that it reaches with its charge kept, either over less than 0.2 eV or, if that minimum is no hop away, by a way no higher than its lowest hop. The film wasn't annealed about it. At −2 the added O is an oxide ion like the rest, and is taken to be the one that is left over when all O are matched to the perfect film's sites by the least movement. At 0 two O are bonded, as a peroxide. The first starts lay within about 3.5 Å of the chosen O, and were followed wherever they relaxed to. The charge −1, which has one hole within 4.2 Å of the added O, was searched from their forms. A single hole counts as trapped if two atoms have at least 0.45 of its spin in r²SCAN, by Hirshfeld's moments. r²SCAN tends to spread a hole, and to distort the film too little about it. It may find none where a hybrid would, and the hybrids' single points may bind one too weakly. That, or a missed form, would make the correlation energy U too low. So a hole was also relaxed in HSE06 directly, with the metals pushed back from one O near the defect, and the spin set there. It began from r²SCAN's lowest minimum, or from the form with no hole, and r²SCAN's starts may include its result. In \"HSE06, relaxed\", levels and comparisons between sites take the lower of the two forms, unless that hole went over 4.2 Å away. Where it's over 0.1 eV the lower, those comparisons leave out the other methods' values that involve this charge, as a film's means always do. They leave out those values in every method where HSE06's hole didn't stay at the defect, and r²SCAN's lies over 0.2 eV above one that spread or went elsewhere. A hop moves the defect by over 1.5 Å, or changes which anions are bonded to each other. It keeps its charge all the way, and in r²SCAN has a barrier back of at least 0.15 eV. Ways on which the charge leaves for a band weren't aimed at, and don't count. An oxide ion often moves by pushing on the next, so any O within 3 Å of it may make that move. But where the spare's own place moves no more than 1.5 Å, it's called a rearrangement, and isn't ranked among the ion's hops. A peroxide's paths were searched without spin, so a lower one on which its two holes part would be missed. A hop's barrier is r²SCAN's highest saddle over the start, with no zero-point energy or correction for images. Where it has several, those within 0.1 eV of that one were tested too, and some lower ones, as where its prefactor is large. So was every saddle at which a peroxide's bond is over 1.6 Å long, or shared with a third O, as the hybrids raise those. Its rate adds the waiting time over any of them that lengthens the wait by a quarter or more in some method. An untested one may still be the slowest. A rate is along that one way, and counts no time in any minimum but the start. A hop's end may fall further. A single hop may be undone, so these aren't the activation energies of diffusion. Climbing-image nudged elastic bands (NEBs) ran towards the likeliest neighbouring minima. A saddle was sought at each hump, and any that converged was relaxed down both sides, until saddles, or NEBs with no hump, joined the two ends, or a few rounds had run. The lowest hops found are given, with each sort of end in turn. Rates are from harmonic transition-state theory with quantum modes and no thermal expansion, times Skodje and Truhlar's tunnelling factor for a parabolic barrier. A prefactor is one saddle's rate divided by exp(−barrier/kT), so it includes the zero-point energy, which the barrier leaves out. Every method's rate has r²SCAN's prefactor, in which any other mode within 15 cm⁻¹ of zero counts as 15. The modes are the whole cell's, at the lower cutoff. Structures and charges are r²SCAN's. A way that was still unjoined after a few rounds of NEBs was dropped, unless those put it under every joined hop, in which case more were run. In, Ga and Zn count as bonded to O, F or N within 2.65, 2.35 and 2.5 Å, and to Cl within 0.35 more. Two anions are bonded within 2.1 Å, or 2.3 with Cl. A metal's count of O leaves out an added O₂. Its bond to O is broken or made if it passes that length by 0.15 Å on both sides.", "film's_making": "The film is modelled by 8 cubic, periodic and stoichiometric cells of 168 atoms, with no surface and no hydrogen of their own. A learned potential cooled each from a melt, at 10 K/ps from 1,900 to 700 K, at no pressure. r²SCAN relaxed the cells to zero pressure, though a cube keeps a shear stress of about 1 GPa, and aged them: it put a vacancy (neutral, and +2) or a proton at each O, or a hydride beside each metal atom, relaxed, undid that and relaxed again, and kept any form that was over 0.04 eV lower with no O–O or metal–metal bond. A wider search can still find lower ones. A sputtered or ALD film isn't made so, and its structure may differ.", "known_errors": "At 14 sites of seven such defects in two compositions, r²SCAN's search was repeated with about twice the starts and paths. Two, of F and Cl in an O's place, found lower starts and hadn't ended. Of the others' 14 lowest barriers, eight stayed within 0.05 eV, and six fell, by 3 to 23%, so a lower hop is often missed. Converged again in cells four times as large, in r²SCAN at the lower cutoff, 13 barriers moved by 0.06 eV (root mean square; 4% of their mean), and one of them by about 20%. Another, which moves 26 atoms, didn't converge there. At the same structures, 94 r²SCAN barriers, none of them O₂'s, differed in VASP by 0.05 eV (root mean square; 4% of their mean), and the oxide ion's by 9%. Against the RPA at the same structures, 131 barriers of F, Cl, N₂ and the oxide ion differed by 8% in r²SCAN, 4% in HSE06, 5% in DD-PBE0 and 14% in HISS (root mean squares, over their mean of 1.3 eV). But 31 of a peroxide were on average 5% under the RPA's in r²SCAN, and 28% over it in HSE06, 33% in DD-PBE0 and 55% in HISS. These defects' prefactors weren't tested, and nor was the harmonic approximation.", "lab_check": "We know of no measured barrier or rate that is surely this defect's, so these values are unchecked.", "cell": {"atoms": "In24 Ga24 Zn24 O96", "side_Å": 12.92, "film's_density_g/cm³": 5.84}, "site": "cell 8, site 155, an O that was chosen at random, apart from its cell's others", "charges": [{"charge": "−2", "start": {"it_is": "an oxide ion", "its_anions": [{"atom": "O", "its_metals_(and_how_many_O_each_has)": "Ga at 1.97 Å (5 O), Zn at 2.08 Å (5 O), In at 2.11 Å (6 O), In at 2.14 Å (6 O)", "Bader_charge_e": -1.29}]}, "other_charges'_lowest_forms,_with_electrons_at_the_conduction_edge": {"0": {"away_Å": 5.8, "over_this_start,_with_that_move_but_no_barrier_eV": {"r²SCAN": 1.89, "HSE06": 2.23, "DD-PBE0": 3.03, "HISS": 2.98, "HSE06, relaxed": 2.31}}, "−1": {"away_Å": 0.6, "over_this_start,_with_that_move_but_no_barrier_eV": {"r²SCAN": 1.32, "HSE06": 1.7, "DD-PBE0": 2.11, "HISS": 2.13, "HSE06, relaxed": 1.74}}}, "search": "64 relaxations at neighbouring places, 31 NEBs and 34 saddles, some of which may be the same", "hops": [{"hop": "the spare oxide ion moves on", "the_spare's_place_moves,_whichever_O_takes_it,_by_Å": 3.72, "saddles_on_the_way": 4, "film's_change": {"furthest_move": "O by 2.04 Å", "move_over_0.5_Å": "9 O and 1 Zn", "bonds_broken": "5 In–O, 2 Ga–O and 1 Zn–O", "bonds_made": "3 In–O, 3 Ga–O and 1 Zn–O"}, "saddle": {"its_unstable_mode_moves_most": "O", "moving_O's_metals": "Ga at 1.84 Å (4 O), Zn at 1.99 Å (5 O), Ga at 2.06 Å (5 O)", "atoms_within_3.5_Å_of_the_moving_O_xyz": "O 0.00 0.00 0.00; Ga 0.33 -0.25 -1.79; Zn -1.91 0.30 0.46; Ga 0.75 0.26 1.90; O -1.04 -0.14 2.33; O 2.08 -0.89 1.38; O -1.60 2.07 -0.54; O 2.08 -0.83 -1.51; O 0.78 2.12 1.73; Ga -0.04 2.84 0.27; In 1.69 -2.41 -0.20; O -0.96 -1.44 -2.45; Zn 3.06 0.17 -0.10; O -2.89 -0.86 -0.70; O 0.05 1.13 -2.99; In -1.74 -2.75 -0.92", "imaginary_wavenumber_cm⁻¹": 66}, "end": {"it_is": "an oxide ion", "its_anions": [{"atom": "O", "its_metals_(and_how_many_O_each_has)": "Ga at 1.99 Å (5 O), Zn at 2.00 Å (4 O), Ga at 2.05 Å (5 O), Zn at 2.06 Å (5 O)", "Bader_charge_e": -1.33}]}, "end_over_the_start_eV": {"r²SCAN": 0.83, "HSE06": 0.86, "DD-PBE0": 0.89, "HISS": 1.04, "HSE06, relaxed": 0.85}, "barrier_eV": {"r²SCAN": 1.05, "HSE06": 1.11, "DD-PBE0": 1.13, "HISS": 1.24, "HSE06, relaxed": 1.11}, "barrier's_range_across_methods": {"eV": 0.18, "percent_of_their_mean": 16}, "zero-point_change_eV": -0.02, "rates": {"100 °C": {"prefactor_THz": 2.6, "log10_of_the_rate_per_second": {"r²SCAN": -1.8, "HSE06": -2.6, "DD-PBE0": -2.8, "HISS": -4.3, "HSE06, relaxed": -2.6}, "range_in_decades": 2.4}, "250 °C": {"prefactor_THz": 2.4, "log10_of_the_rate_per_second": {"r²SCAN": 2.2, "HSE06": 1.7, "DD-PBE0": 1.5, "HISS": 0.5, "HSE06, relaxed": 1.7}, "range_in_decades": 1.7}, "400 °C": {"prefactor_THz": 2.3, "log10_of_the_rate_per_second": {"r²SCAN": 4.5, "HSE06": 4.1, "DD-PBE0": 3.9, "HISS": 3.1, "HSE06, relaxed": 4.1}, "range_in_decades": 1.3}}}, {"hop": "the spare oxide ion moves on", "the_spare's_place_moves,_whichever_O_takes_it,_by_Å": 4.09, "saddles_on_the_way": 5, "film's_change": {"furthest_move": "O by 2.92 Å", "move_over_0.5_Å": "8 O and 1 Ga", "bonds_broken": "5 In–O, 3 Ga–O and 3 Zn–O", "bonds_made": "6 In–O, 2 Ga–O and 1 Zn–O"}, "saddle": {"its_unstable_mode_moves_most": "O", "moving_O's_metals": "Zn at 2.02 Å (5 O), In at 2.08 Å (6 O), In at 2.09 Å (6 O)", "atoms_within_3.5_Å_of_the_moving_O_xyz": "O 0.00 0.00 0.00; Zn -1.31 1.46 0.47; In -1.18 -0.98 -1.41; In 1.97 -0.54 -0.48; O 0.75 -2.26 -1.12; Ga 0.55 1.75 -1.96; O -2.18 0.09 1.71; O -0.10 2.80 -0.58; O -0.46 0.43 -2.83; O -2.47 1.09 -1.11; O 2.52 1.05 1.19; O -0.32 1.97 2.28; O 2.30 1.26 -1.56; O 2.42 -1.83 1.20; In 0.70 -3.11 0.81; In -0.83 0.11 3.29; Ga 1.50 2.13 2.20", "imaginary_wavenumber_cm⁻¹": 79}, "end": {"it_is": "an oxide ion", "its_anions": [{"atom": "O", "its_metals_(and_how_many_O_each_has)": "Ga at 1.86 Å (5 O), In at 2.21 Å (6 O), In at 2.49 Å (7 O)", "Bader_charge_e": -1.33}]}, "end_over_the_start_eV": {"r²SCAN": 0.27, "HSE06": 0.37, "DD-PBE0": 0.37, "HISS": 0.42, "HSE06, relaxed": 0.37}, "barrier_eV": {"r²SCAN": 1.24, "HSE06": 1.31, "DD-PBE0": 1.32, "HSE06, relaxed": 1.3}, "barrier's_range_across_methods": {"eV": 0.1, "percent_of_their_mean": 8}, "zero-point_change_eV": -0.01, "other_saddles_that_slow_it": [{"over_r²SCAN's_highest_eV": {"r²SCAN": -0.01, "HSE06": 0.05, "DD-PBE0": 0.07, "HISS": 0.17}, "imaginary_wavenumber_cm⁻¹": 65, "zero-point_change_eV": -0.04, "prefactor_THz": {"100 °C": 110.0, "250 °C": 100.0, "400 °C": 97.0}}], "rates": {"100 °C": {"prefactor_THz": 33.0, "log10_of_the_rate_per_second": {"r²SCAN": -3.3, "HSE06": -4.6, "DD-PBE0": -4.8, "HISS": -6.4, "HSE06, relaxed": -4.5}, "range_in_decades": 3.1}, "250 °C": {"prefactor_THz": 36.0, "log10_of_the_rate_per_second": {"r²SCAN": 1.5, "HSE06": 0.6, "DD-PBE0": 0.5, "HISS": -0.6, "HSE06, relaxed": 0.7}, "range_in_decades": 2.1}, "400 °C": {"prefactor_THz": 37.0, "log10_of_the_rate_per_second": {"r²SCAN": 4.2, "HSE06": 3.5, "DD-PBE0": 3.4, "HISS": 2.6, "HSE06, relaxed": 3.5}, "range_in_decades": 1.5}}, "notes": ["Its rates count the other saddle given too, while the barrier and the prefactor beside them are those of r²SCAN's highest alone. A height over it is from single points at both saddles, as the search left them, with spin tested only at a narrow gap. Relaxed HSE06 takes HSE06's."]}], "barriers_of_the_other_hops_that_were_found,_in_r²SCAN_at_the_lower_cutoff_eV": [1.27, 1.57, 1.71, 1.95], "notes": ["While its hops were searched, it settled 0.23 eV under the first search's lowest form, in r²SCAN, and they start from there."]}, {"charge": "0", "start": {"it_is": "a peroxide ion", "bonds": ["O–O at 1.477 Å"], "its_anions": [{"atom": "O", "its_metals_(and_how_many_O_each_has)": "Ga at 1.86 Å (5 O)", "Bader_charge_e": -0.7}, {"atom": "O", "its_metals_(and_how_many_O_each_has)": "Zn at 2.01 Å (5 O), In at 2.15 Å (6 O)", "Bader_charge_e": -0.71}]}, "other_charges'_lowest_forms,_with_electrons_at_the_conduction_edge": {"−1": {"away_Å": 6.3, "over_this_start,_with_that_move_but_no_barrier_eV": {"r²SCAN": -0.57, "HSE06": -0.54, "DD-PBE0": -0.93, "HISS": -0.85, "HSE06, relaxed": -0.57}}, "−2": {"away_Å": 5.8, "over_this_start,_with_that_move_but_no_barrier_eV": {"r²SCAN": -1.89, "HSE06": -2.23, "DD-PBE0": -3.03, "HISS": -2.98, "HSE06, relaxed": -2.31}}}, "search": "36 relaxations at neighbouring places, 23 NEBs and 28 saddles, some of which may be the same", "hops": [{"hop": "the O–O bond passes to another pair of O", "saddles_on_the_way": 1, "film's_change": {"furthest_move": "O by 2.10 Å", "move_over_0.5_Å": "3 O and 1 Ga", "bonds_broken": "2 Ga–O", "bonds_made": "2 Ga–O and 1 Zn–O"}, "saddle": {"its_unstable_mode_moves_most": "O", "bonds": ["O–O at 1.857 Å", "O–O at 1.980 Å"], "its_anions": [{"atom": "O", "its_metals_(and_how_many_O_each_has)": "Ga at 2.02 Å (6 O), Ga at 2.07 Å (5 O)", "Bader_charge_e": -0.68}, {"atom": "O", "its_metals_(and_how_many_O_each_has)": "Ga at 1.91 Å (4 O), Ga at 2.01 Å (5 O), In at 2.36 Å (5 O)", "Bader_charge_e": -1.05}, {"atom": "O", "its_metals_(and_how_many_O_each_has)": "Ga at 1.94 Å (6 O), Zn at 2.01 Å (4 O), In at 2.11 Å (6 O)", "Bader_charge_e": -1.09}], "moving_O's_metals": "Ga at 2.02 Å (6 O), Ga at 2.07 Å (5 O)", "atoms_within_3.5_Å_of_the_moving_O_xyz": "O 0.00 0.00 0.00; O 1.72 0.46 -0.52; O -1.79 -0.08 0.85; Ga -1.65 0.75 -0.90; Ga 1.46 0.22 1.45; O 1.42 -1.65 1.61; Zn -1.30 1.65 1.75; Zn 1.44 -2.38 -0.22; O 0.55 1.53 2.32; O -1.47 -1.02 -2.33; O -0.82 1.61 -2.38; O -1.83 2.45 0.05; Ga 1.84 1.66 -2.01; O 0.68 -2.72 -2.00", "imaginary_wavenumber_cm⁻¹": 316}, "end": {"it_is": "a peroxide ion", "bonds": ["O–O at 1.468 Å"], "its_anions": [{"atom": "O", "its_metals_(and_how_many_O_each_has)": "Ga at 2.03 Å (5 O), Zn at 2.15 Å (5 O)", "Bader_charge_e": -0.68}, {"atom": "O", "its_metals_(and_how_many_O_each_has)": "Ga at 1.86 Å (4 O), In at 2.20 Å (5 O)", "Bader_charge_e": -0.74}]}, "end_over_the_start_eV": {"r²SCAN": 0.39, "HSE06": 0.39, "DD-PBE0": 0.41, "HISS": 0.49, "HSE06, relaxed": 0.38}, "barrier_eV": {"r²SCAN": 1.08, "HSE06": 1.49, "DD-PBE0": 1.57, "HISS": 1.92, "HSE06, relaxed": 1.49}, "barrier's_range_across_methods": {"eV": 0.84, "percent_of_their_mean": 55}, "zero-point_change_eV": -0.07, "rates": {"100 °C": {"prefactor_THz": 15.0, "log10_of_the_rate_per_second": {"r²SCAN": -1.4, "HSE06": -7.0, "DD-PBE0": -8.1, "HISS": -12.7, "HSE06, relaxed": -7.0}, "range_in_decades": 11.3}, "250 °C": {"prefactor_THz": 9.8, "log10_of_the_rate_per_second": {"r²SCAN": 2.6, "HSE06": -1.4, "DD-PBE0": -2.2, "HISS": -5.5, "HSE06, relaxed": -1.4}, "range_in_decades": 8.1}, "400 °C": {"prefactor_THz": 8.2, "log10_of_the_rate_per_second": {"r²SCAN": 4.8, "HSE06": 1.8, "DD-PBE0": 1.1, "HISS": -1.4, "HSE06, relaxed": 1.8}, "range_in_decades": 6.3}}}], "barriers_of_the_other_hops_that_were_found,_in_r²SCAN_at_the_lower_cutoff_eV": [1.34, 1.74, 1.76, 1.8, 1.94], "notes": ["r²SCAN's search also met a minimum 0.41 eV under the start, with the defect 2.9 Å away and 4 of the atoms moved by over 0.5 Å.", "In r²SCAN, HSE06, DD-PBE0, HISS and relaxed HSE06, another charge's lowest form lies under the top of every hop that was found, so it may sooner change its charge in a film that has free electrons. Doing so in place may take more."]}], "note_on_the_runs": "A run of rough relaxations has up to four, with the time of all and the steps of the longest.", "run_times": ["rough r²SCAN relaxations of a search, in our DFT code, 27 runs (169 atoms): 239 to 2,058 s each on 4 vCPUs (AMD EPYC, Intel Xeon).", "rough r²SCAN bands, with their saddles and descents, in our DFT code, 54 runs (169 atoms): 207 to 6,082 s each on 4 vCPUs (AMD EPYC, Intel Xeon).", "r²SCAN saddle search and single point, in our DFT code, 3 runs (169 atoms): 301 to 729 s each on 8 vCPUs (AMD EPYC, Intel Xeon).", "single points in HSE06, DD-PBE0, HISS, with the search for lower states, in our DFT code, 6 runs (169 atoms): 40 to 63 s each on one H100.", "HSE06 saddle search and single point, in our DFT code, 3 runs (169 atoms): 34 to 55 s each on one H100.", "r²SCAN relaxation and single point, in our DFT code, 3 runs (169 atoms): 509 to 563 s each on 8 vCPUs (Intel Xeon).", "HSE06 relaxation and single point, in our DFT code, 3 runs (169 atoms): 22 to 27 s each on one H100.", "the whole cell's rough r²SCAN force constants, by finite differences, in our DFT code, 6 runs (169 atoms): 181 to 238 s each on one H100.", "single points in r²SCAN, HSE06, DD-PBE0, HISS, with the search for lower states, in our DFT code, 2 runs (169 atoms): 40 s each on one H100."]}